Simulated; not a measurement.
{"property": "binding of a point defect to a dislocation", "host": "Mo", "host_structure": "bcc", "dislocation": "⟨100⟩ edge dislocation", "burgers_vector": "⟨100⟩, 3.13 Å long", "line": "⟨011⟩", "glide_plane": "{011}", "defect": "Os in place of Mo", "series": ["Substitutes for Mo, and its vacancy, at the ⟨100⟩ edge dislocation in Mo, by defect", "Os in place of Mo at the dislocations of Mo, by dislocation", "Substitutional Os at the ⟨100⟩ edge dislocation in bcc elements, by host"], "definition": "The defect's energy in the perfect crystal less that at its best place found at the core, each over the same cell without it, so that a positive value means attraction. The defect is defined by the atoms added and removed, and may take any shape.", "cell": "A periodic cell of 588 atoms, 8.9 Å long along the line, has two straight dislocations of opposite sign. Each lies 20 Å from the nearest other, and the cell was strained to cancel its mean normal stresses across the line, which leaves shear stresses of up to 0.5 GPa. One dislocation takes the defect.", "method": "Plane-wave PAW DFT in our DFT code, at 0 K, with no vibrations or spin–orbit coupling. Every run has a cutoff of 330 eV (the middle of its fade, and below the program's default for many elements) and Gaussian smearing of 0.25 eV. PBEsol relaxed the structures, at its own lattice. The values in r²SCAN and RPBE are single points on those, scaled to each one's own volume. Each supercell's energy follows our DFT code's search for lower electronic states, magnetic ones included. The reference is a perfect supercell of 252 atoms with the same length along the line. Forces are under 0.02 eV/Å, with the atoms over 11 Å across the line from the defect held, on a 1×1×2 k-mesh that is shifted by a quarter step. Half-shifted meshes of 2×2×7 and 3×3×7 in the two cells, run from the same moments with no new search, change PBEsol's binding by -0.05 eV, which is added to each method's value. They also decide between places within 0.08 eV.", "search": "At the core the learned potential PET-MAD made 47 relaxations, from unlike sites and from random leaps. DFT relaxed 4 structures: the lowest of those and some sites picked for their strain or bonding. The perfect crystal was searched likewise, with 1 in DFT.", "known_errors": "This kind of calculation narrowly missed its check against measurements. r²SCAN gave 9 of 13 bindings within a factor of 1.5 (median error 18%), while H in Al, N in Fe, O in Ta and Ag in Al were 36 to 70% too weak. Differences between like cases had 13 of 16 signs right, but a median error of 53%, where 50% was allowed. That covers only the hosts Al, Fe, Ni, Cu, Ag, Ta and W. In a test with embedded-atom potentials, this cell bound a vacancy 3% more strongly in W and 0% more strongly in Fe than a cell over twice as wide. In 5 DFT repeats, a line at least half as long again changed the binding by 0.015 eV (3%) on average. In 11 random cases, a search twice as wide and from another seed changed none by over 0.03 eV (3%). On nine bindings in Al, Cu, Mo and W, eight of them in smaller cells, r²SCAN in VASP differed by 0.012 eV (2%) on average, and by at most 0.035 eV (9%). On 27 in Al, Nb and Ta it differed by 0.029 eV (4%) on average, and most for Fe, whose moments differed too: by 0.12 eV (14%) in Ta, and by 0.23 eV in Nb, where our DFT code found no binding. In 58 tests of r²SCAN, PBEsol and RPBE on small cells, these settings gave forces within 0.5% of those at 600 eV with the default cores.", "binding_energy_eV": {"PBEsol": 1.05, "r²SCAN": 1.13, "RPBE": 1.04}, "agreement": "All find attraction. They span 0.09 eV, or 8% of their mean size.", "by_place": {"about": "PBEsol's binding at each unlike place that it relaxed, on the relaxations' mesh, plus the finer meshes' change of the best place's binding. So the other rows can be 0.1 eV off.", "columns": ["x from the core's middle (Å)", "y", "the clean site's volume (% over the crystal's)", "nearest atoms", "binding (eV)"], "rows": [[0.8, -1.5, -6.2, "11 Mo at 2.52–3.03 Å", 1.05], [-0.7, -1.3, 1.6, "11 Mo at 2.57–3.12 Å", 0.88], [1.5, 1.1, 23.7, "8 Mo at 2.48–3.05 Å", 0.26], [3.9, -14.6, -0.3, "14 Mo at 2.71–3.12 Å", 0.02, "between the dislocations"]]}, "structures_in_PBEsol": {"about": "Of the main states. Atoms are given in Å from the guest, with z along the line, and at the core y normal to {011}. The crystal's nearest neighbours are 2.71 Å apart. A Löwdin charge depends on its basis, and suits only a comparison of the two places.", "clean_core": {"atoms_unlike_the_crystal's_by_common_neighbour_analysis_in_4.43_ang_of_line": {"other": 12}}, "at_the_core": {"ang_from_the_core's_middle": 1.7, "side": "the extra half-plane's (compressed)", "clean_site's_Voronoi_volume_percent_over_the_crystal's": -6.2, "nearest_atoms": "11 Mo at 2.52–3.03 Å", "ang_off_its_site": 0.07, "host_atoms_that_moved_over_0.3_bonds": 0, "Lowdin_charge_e": 0.18, "moment_added_to_the_cell_muB": 0.0, "atoms": ["Os 0.00 0.00 0.00", "Mo 0.55 2.46 0.00", "Mo -1.52 -2.05 0.00", "Mo 1.51 -2.07 0.00", "Mo 1.34 0.25 -2.23", "Mo 1.34 0.25 2.24", "Mo -1.39 0.31 2.21", "Mo -1.39 0.31 -2.21", "Mo -2.74 0.44 0.00", "Mo 2.76 0.35 0.00", "Mo 0.00 -2.08 -2.20", "Mo 0.00 -2.08 2.20"]}, "in_the_perfect_crystal": {"nearest_atoms": "14 Mo at 2.72–3.10 Å", "ang_off_its_site": 0.0, "host_atoms_that_moved_over_0.3_bonds": 0, "Lowdin_charge_e": 0.2, "moment_added_to_the_cell_muB": 0.0, "atoms": ["Os 0.00 0.00 0.00", "Mo -1.57 2.22 0.00", "Mo 1.57 -2.22 0.00", "Mo -1.57 -2.22 0.00", "Mo 1.57 2.22 0.00", "Mo -1.57 0.00 2.23", "Mo 1.57 0.00 -2.23", "Mo -1.57 0.00 -2.23", "Mo 1.57 0.00 2.23", "Mo -3.10 0.00 0.00", "Mo 0.00 2.19 -2.19", "Mo 0.00 -2.19 2.19", "Mo 3.10 0.00 0.00", "Mo 0.00 -2.19 -2.20", "Mo 0.00 2.19 2.20"]}}, "run_times": ["PBEsol relaxation of the host alone in the dipole's cell, with a search for lower electronic states, in our DFT code (588 atoms): 166 s on one H200.", "a search of a defect's sites and shapes, with the learned potential PET-MAD, 2 runs (252 to 588 atoms): 98 to 179 s each on 16 vCPUs (AMD EPYC, Intel Xeon).", "PBEsol relaxation of the defect in the dipole's cell, with a search for lower electronic states, in our DFT code, 4 runs (588 atoms): 164 to 184 s each on one H100.", "PBEsol single point of the host alone in the dipole's cell, on a finer mesh, in our DFT code (588 atoms): 70 s on one H200.", "PBEsol single point of the defect in the dipole's cell, on a finer mesh, in our DFT code (588 atoms): 77 s on one H100.", "r²SCAN single point of the defect in the dipole's cell, with a search for lower electronic states, in our DFT code (588 atoms): 255 s on one H100.", "r²SCAN single point of the host alone in the dipole's cell, with a search for lower electronic states, in our DFT code (588 atoms): 254 s on one H200.", "RPBE single point of the defect in the dipole's cell, with a search for lower electronic states, in our DFT code (588 atoms): 138 s on one H100.", "RPBE single point of the host alone in the dipole's cell, with a search for lower electronic states, in our DFT code (588 atoms): 136 s on one H200.", "PBEsol relaxation of the host alone in the perfect supercell, with a search for lower electronic states, in our DFT code (252 atoms): 1,207 s on 16 vCPUs (AMD EPYC).", "PBEsol relaxation of the defect in the perfect supercell, with a search for lower electronic states, in our DFT code (252 atoms): 37 s on one H100.", "PBEsol single point of the host alone in the perfect supercell, on a finer mesh, in our DFT code (252 atoms): 23 s on one H200.", "PBEsol single point of the defect in the perfect supercell, on a finer mesh, in our DFT code (252 atoms): 29 s on one H100.", "r²SCAN single point of the defect in the perfect supercell, with a search for lower electronic states, in our DFT code (252 atoms): 54 s on one H100.", "r²SCAN single point of the host alone in the perfect supercell, with a search for lower electronic states, in our DFT code (252 atoms): 2,073 s on 16 vCPUs (AMD EPYC).", "RPBE single point of the defect in the perfect supercell, with a search for lower electronic states, in our DFT code (252 atoms): 31 s on one H100.", "RPBE single point of the host alone in the perfect supercell, with a search for lower electronic states, in our DFT code (252 atoms): 1,298 s on 16 vCPUs (AMD EPYC)."]}